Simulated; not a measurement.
{"formula": "Y3CSe2", "space_group": "Fddd", "property": "electric field gradients and quadrupole couplings", "method": {"name": "r²SCAN", "program": "dft", "known_error": "In our tests on 74 crystals, 83 quadrupole couplings of various elements lay typically 10% from the measured ones, and within 25% four times in five, though small ones can be far off."}, "notes": ["The gradients are for atoms at rest. Vzz is the tensor's principal value of largest size. A site's number counts its element's sites in the structure's order."], "caution": "Some of these results are doubtful; see the notes after them.", "structure": {"origin_choice": 2, "cell": {"a": 7.957, "b": 11.122, "c": 23.209}, "sites": [["Y", "16e", 0.3335, 0.125, 0.125], ["Y", "32h", 0.106, 0.3569, 0.2159], ["C", "16g", 0.125, 0.125, 0.041], ["Se", "16g", 0.125, 0.125, 0.3788], ["Se", "16g", 0.125, 0.125, 0.5456]], "relaxed_in": "r²SCAN", "starting_structure": "a guess, made by putting other elements into another crystal's structure, and relaxing or resizing it with learned potentials"}, "values": {"sites": {"Y1": {"Vzz_1e21_V_per_m2": 3.11, "asymmetry": 0.98}, "Y2": {"Vzz_1e21_V_per_m2": 3.84, "asymmetry": 0.98}, "C": {"Vzz_1e21_V_per_m2": 0.23, "asymmetry": 0.11, "Vzz_axis": "towards a neighbouring Y"}, "Se1": {"Vzz_1e21_V_per_m2": -2.93, "asymmetry": 0.36}, "Se2": {"Vzz_1e21_V_per_m2": -2.82, "asymmetry": 0.73}}}, "ground_state": {"method": "r²SCAN", "program": "dft", "energy_above_hull_meV_per_atom": 0, "magnetic_order": "none"}, "notes_on_the_results": {"notes": ["Among the atoms of C, Vzz lies along 2 different directions.", "By Löwdin's projections, C's p orbital along the axis of Vzz holds 1.17 electrons, and the two across it 1.18 each on average. These counts move charge from anions to cations, so they compare only between sites with like neighbours, and to about 0.03 electron. In our tests an imbalance of under 0.2 electron followed the gradient poorly.", "At Y1, Y2, Se1 and Se2, a coarser mesh of k-points may change the gradient by up to a quarter, or by 0.04 × 10²¹ V/m² where it is small.", "Where the asymmetry is near 1, Vzz's sign and axis say little.", "The remaining notes are on the crystal's structure and ground state.", "Learned potentials relaxed some other structures of this formula and put them higher, and DFT didn't calculate them, so one may still be lower."]}, "run_times": {"this_property": ["r²SCAN single point with electric field gradients, 2 runs (24 atoms): 17 s (189 k-points) and 21 s (384 k-points) on 16 vCPUs (AMD EPYC).", "r²SCAN single point (24 atoms, 189 k-points): 36 s on 16 vCPUs (AMD EPYC).", "Together these used 20 vCPU-minutes."]}}